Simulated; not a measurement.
{"material": "Fm-3m Ir₂P(100) on F-43m ZnTe(100)", "family": "metals on semiconductors and insulators", "design": {"substrate": "ZnTe", "film": "Ir2P", "fit": 1}, "method": "One abrupt interface between two stoichiometric slabs in vacuum, at 0 K, with the film strained to the substrate. Indices are on the axes of each space group's standard setting. Each crystal was relaxed beforehand in r²SCAN+rVV10 in VASP. The learned potential PET-MAD ranked its faces and endings, and with D3 chose the arrangement, and but for magnetic metals and some other magnets set the film's thinning and inner displacements and each slab's far face, which DFT holds as they are. r²SCAN+rVV10 in our DFT code (PAW, 480 eV, dipole correction) relaxed up to 6 Å on each side of the interface, and the same atoms of each slab alone, for up to three pairs of endings. The values are those of the pair with the highest work of separation less the cost of its two cuts, which is the potential's less what the bare slabs gain in DFT. Band edges are those of the unstrained bulk crystals in HSE06, plus any spin–orbit shift from r²SCAN in VASP, lined up by the atoms' potentials in each slab's middle, and followed to the interface along any field there.", "check_against_measurements": {"summary": "The barriers were compared with published measurements on 249 pairs, whatever face was measured and with a pair's two barriers related by its measured gap, and were 0.45 eV off for electrons and 0.53 for holes (root mean square), with the largest misses on wide gaps. Their differences between two substrates under one metal beat predicting none, though for electrons only narrowly without the gaps of over 5 eV, but those between two metals on one substrate didn't: they were 0.44 eV off against 0.38, though 70% of those measured at 0.2 eV or more had the right sign. The works were compared with those of 62 pairs, mostly from liquid drops on ceramics or glass and then raised by 28% (the median by which the solid metals' calculated surface energies exceed their liquids' measured surface tensions), and were 0.76 J/m² too high on average, most of all on nitrides, SiC and diamond, and their differences were worse than predicting none (1.04 against 0.54 J/m²). The dipole is unchecked. Where two metals' barriers were calculated to differ by 0.65 eV or more, the measured difference was typically a third of that, so a ranking of metals is the calculation's, and may not hold in real contacts. The 25 electron barriers that were calculated at 0.6 eV or less, with 1.5 eV or more for holes, were 0.5 eV too low on average. About a fifth of the library was added after this comparison: most of its magnets, ordered alloys and semimetals, every crystal of over 24 atoms, and those with Pr, Nd or a noble gas. Eleven electron barriers with those metals, seven of them Cr's, were then 0.77 eV off, or 0.43 without Cr on BN, which was 2.2 eV too low. Three more were stopped unfinished.", "properties": {"electron barrier": {"bar": "missed, with an error in a change of substrate of 0.63 eV, against a bar of 0.40 and 1.31 for predicting no change", "least_change_taken_as_resolved": "0.65 eV"}, "hole barrier": {"bar": "missed, with an error in a change of substrate of 0.80 eV, against a bar of 0.40 and 1.71 for predicting no change", "least_change_taken_as_resolved": "0.8 eV"}}, "failed": {"a barrier's change between two metals on one substrate": "an error of 0.44 eV, against a bar of 0.40 and 0.38 for predicting no change", "work of separation": "an error in a change of 1.04 J/m², against a bar of 0.45 and 0.54 for predicting no change"}}, "known_limit": "Against measurements of liquid metals on crystals with a gap, this method's works of separation did worse than predicting no change. They are those of ideal, clean faces, and can be many times the measured ones, above all on diamond, SiC and nitrides. Our DFT code often warns that a k-mesh, which is shifted off Γ, lacks the crystal's symmetry. For 107 bulk crystals with that warning, the HSE06 gaps were within 0.1 eV of VASP's. Its effect on the slabs is untested.", "warnings": ["Nothing tests how far the two crystals would react in time, or whether this interface could be grown. Other faces, endings or oxygen contents can give very different values."], "caution": "Some of these results are doubtful; see the notes after them.", "substrate": {"formula": "ZnTe", "space_group": "F-43m", "lattice_lengths_A": [6.085, 6.085, 6.085], "face": "(100)", "cells_in_the_ending": 2, "outer_planes_before_relaxing": "Te, Zn₂ at 1.5 Å", "on_the_relaxed_bare_face": "each element's outermost atom lies at a depth of 0.0 Å for Te and 1.9 Å for Zn", "hse06_gap_eV": 2.03, "r2scan_rvv10_gap_without_spin_orbit_coupling_eV": 1.83, "spin_orbit_coupling_included": true, "bare_ionisation_energy_eV": 6.17, "bare_electron_affinity_eV": 4.14}, "film": {"formula": "Ir2P", "space_group": "Fm-3m", "lattice_lengths_A": [5.531, 5.531, 5.531], "face": "(100)", "cells_in_the_ending": 1, "outer_planes_before_relaxing": "Ir₂, P at 1.4 Å, Ir₂ at 2.8 Å", "on_the_relaxed_bare_face": "each element's outermost atom lies at a depth of 0.0 Å for Ir and 1.3 Å for P", "note": "The lattice lengths are the unstrained crystal's, and the bare levels the strained film's.", "bare_work_function_eV": 5.16}, "fit": "5 cells of Ir₂P(100) on 4 of ZnTe(100), with [031] along [01-1], in 74.1 Å² and 123 atoms; the film is strained by −1.6% and −1.6% in the plane and +0.6% along its normal", "values": {"electron_barrier_eV": 1.83, "hole_barrier_eV": 0.21, "work_of_separation_J_per_m2": 2.45, "shortest_distance_across_A": 2.52, "interface_dipole_eV": -0.8}, "standard_errors": {}, "definitions": {"electron_barrier_eV": "The substrate's conduction edge less the Fermi level.", "hole_barrier_eV": "The Fermi level less the substrate's valence edge.", "work_of_separation_J_per_m2": "The energy to part the interface into two relaxed slabs, with the film still strained.", "shortest_distance_across_A": "The shortest distance between an atom of the substrate and one of the film.", "interface_dipole_eV": "How far joining raises the film's levels against the substrate's, from where a common vacuum level puts them."}, "search": ["the learned potential PET-MAD, with D3's dispersion, relaxed 32 placings of 4 pairs of endings, and has a work of separation of 2.53 J/m² for this one", "ZnTe(100) is made neutral by a partly filled outer plane, and ends, before relaxing and in 2 cells of its face, in Te, Zn₂ at 1.5 Å", "Ir₂P ends, before relaxing and in one cell of its face, in Ir₂, P at 1.4 Å, Ir₂ at 2.8 Å"], "other_endings": ["in the same DFT with ZnTe ending in Zn, Te₂ at 1.5 Å, which ranks 0.32 J/m² behind: electron barrier 1.15 eV, hole barrier 0.89 eV, dipole +0.88 eV and work of separation 1.90 J/m², with a bare ionisation energy of 5.16 eV for ZnTe and Ir–Zn nearest across (its joined cell's furthest atom, of Zn, moved 1.20 Å; less sure, for a rearranged joined cell and a rearranged bare slab)"], "bonding": "shortest distance across 2.52 Å (Ir–Zn, the film's atom first); contacts within 1.17 times their covalent radii and 0.7 Å of both atoms' shortest: Ir–Zn 16.2 per nm² at 2.52–2.79 Å, Ir–Te 10.8 per nm² at 2.57–2.74 Å", "structure": {"cell_A": [[0.0, 8.606, 0.0], [-8.606, 0.0, 0.0], [0.0, 0.0, 44.8]], "symbols": "Te Zn Zn Te Te Zn Zn Te Te Zn Zn Te Te Zn Zn Te Te Zn Zn Te Te Zn Zn Te Te Zn Zn Te Te Zn Zn Te Te Zn Zn Te Te Zn Zn Te Te Zn Zn Te Te Zn Zn Te P Ir Ir P Ir Ir P Ir Ir P Ir Ir P Ir Ir P Ir Ir P Ir Ir P Ir Ir P Ir Ir P Ir Ir P Ir Ir P Ir Ir P Ir Ir P Ir Ir P Ir Ir P Ir Ir P Ir Ir P Ir Ir P Ir Ir P Ir Ir P Ir Ir P Ir Ir P Ir Ir P Ir Ir P Ir Ir", "substrate_atoms": 48, "positions_from_the_learned_potential_A": [[-8.6, 6.44, 6.57], [-1.57, 6.46, 8.49], [-2.73, 2.16, 8.5], [-2.15, 4.31, 9.89], [-6.45, 4.31, 9.89], [-4.3, 4.32, 11.43], [-8.6, 4.28, 11.43], [0.0, 6.45, 12.94], [0.0, 2.15, 12.94], [-2.15, 6.45, 14.46], [-2.15, 2.15, 14.46], [-2.15, 4.3, 15.98], [-6.45, 4.3, 15.98], [-4.3, 4.3, 17.5], [0.0, 4.3, 17.5], [0.0, 6.45, 19.03], [0.0, 2.15, 19.03], [-2.18, 6.45, 20.57], [-2.14, 2.21, 20.54], [-1.97, 4.31, 22.06], [-6.24, 4.26, 22.06], [-0.83, 7.98, 24.1], [-7.75, 4.95, 24.1], [-8.61, 2.17, 23.95], [-4.3, 2.14, 6.57], [-5.87, 2.16, 8.49], [-7.03, 6.46, 8.5], [-6.46, 0.01, 9.89], [-2.15, 0.0, 9.89], [-0.0, 0.02, 11.43], [-4.3, 8.58, 11.43], [-4.3, 2.15, 12.94], [-4.3, 6.45, 12.94], [-6.45, 2.15, 14.46], [-6.45, 6.45, 14.46], [-6.45, 0.0, 15.98], [-2.15, 0.0, 15.98], [0.0, 0.0, 17.5], [-4.3, 0.0, 17.5], [-4.3, 2.15, 19.03], [-4.3, 6.45, 19.03], [-6.47, 2.09, 20.53], [-6.42, 6.46, 20.56], [-6.64, 8.6, 22.07], [-2.37, 0.04, 22.06], [-3.95, 3.45, 23.59], [-4.66, 0.86, 23.6], [-4.29, 6.46, 24.23], [-6.88, 7.33, 38.23], [-6.02, 5.61, 36.95], [-5.15, 8.19, 36.95], [-6.02, 1.3, 35.57], [-5.16, 8.19, 34.16], [-7.74, 0.44, 34.16], [-6.88, 7.33, 32.79], [-7.74, 0.44, 31.4], [-5.16, 8.19, 31.4], [-6.02, 1.31, 30.01], [-5.16, 8.19, 28.64], [-6.01, 5.6, 28.65], [-6.88, 7.31, 27.21], [-7.77, 0.46, 25.89], [-5.21, 8.24, 25.87], [-3.43, 0.44, 38.23], [-2.57, 7.33, 36.95], [-1.71, 1.3, 36.95], [-2.57, 3.03, 35.57], [-1.71, 1.3, 34.16], [-4.29, 2.17, 34.16], [-3.43, 0.44, 32.79], [-4.29, 2.17, 31.4], [-1.71, 1.31, 31.4], [-2.57, 3.02, 30.01], [-1.73, 1.3, 28.64], [-2.58, 7.34, 28.65], [-3.47, 0.46, 27.17], [-4.3, 2.16, 25.74], [-1.71, 1.35, 25.9], [-5.16, 3.88, 38.23], [-4.29, 2.16, 36.95], [-3.43, 4.74, 36.95], [-4.29, 6.47, 35.57], [-3.43, 4.75, 34.16], [-6.02, 5.61, 34.16], [-5.16, 3.89, 32.79], [-6.02, 5.61, 31.4], [-3.43, 4.75, 31.4], [-4.3, 6.47, 30.01], [-3.43, 4.75, 28.64], [-4.29, 2.17, 28.6], [-5.11, 3.87, 27.18], [-6.04, 5.58, 25.91], [-3.38, 4.68, 25.88], [-1.71, 5.6, 38.23], [-0.85, 3.88, 36.95], [-8.6, 6.47, 36.95], [-0.85, 8.19, 35.57], [-8.6, 6.47, 34.16], [-2.57, 7.33, 34.16], [-1.71, 5.61, 32.79], [-2.57, 7.33, 31.4], [-8.6, 6.47, 31.4], [-0.86, 8.2, 30.01], [-8.6, 6.47, 28.66], [-0.85, 3.9, 28.64], [-1.7, 5.63, 27.21], [-2.55, 7.36, 25.91], [-8.6, 6.47, 25.89], [-8.6, 2.16, 38.23], [-7.74, 0.44, 36.95], [-6.88, 3.02, 36.95], [-7.74, 4.75, 35.57], [-6.88, 3.03, 34.16], [-0.85, 3.89, 34.16], [-8.6, 2.17, 32.79], [-0.85, 3.89, 31.4], [-6.88, 3.03, 31.4], [-7.73, 4.74, 30.01], [-6.86, 3.03, 28.64], [-7.74, 0.44, 28.64], [-8.6, 2.17, 27.26], [-0.82, 3.87, 25.88], [-6.87, 2.98, 25.9]], "relaxed_positions_A": [[-8.6, 6.44, 6.57], [-1.57, 6.46, 8.49], [-2.73, 2.16, 8.5], [-2.15, 4.31, 9.89], [-6.45, 4.31, 9.89], [-4.3, 4.32, 11.43], [-8.6, 4.28, 11.43], [0.0, 6.45, 12.94], [0.0, 2.15, 12.94], [-2.15, 6.45, 14.46], [-2.15, 2.15, 14.46], [-2.15, 4.3, 15.98], [-6.45, 4.3, 15.98], [-4.3, 4.3, 17.5], [0.0, 4.3, 17.5], [0.0, 6.45, 19.03], [0.0, 2.15, 19.03], [-2.19, 6.46, 20.55], [-2.13, 2.22, 20.54], [-1.95, 4.33, 22.07], [-6.23, 4.27, 22.05], [-0.85, 7.99, 24.12], [-7.74, 4.93, 24.12], [-8.6, 2.16, 23.99], [-4.3, 2.14, 6.57], [-5.87, 2.16, 8.49], [-7.03, 6.46, 8.5], [-6.46, 0.01, 9.89], [-2.15, 0.0, 9.89], [-0.0, 0.02, 11.43], [-4.3, 8.58, 11.43], [-4.3, 2.15, 12.94], [-4.3, 6.45, 12.94], [-6.45, 2.15, 14.46], [-6.45, 6.45, 14.46], [-6.45, 0.0, 15.98], [-2.15, 0.0, 15.98], [0.0, 0.0, 17.5], [-4.3, 0.0, 17.5], [-4.3, 2.15, 19.03], [-4.3, 6.45, 19.03], [-6.48, 2.08, 20.54], [-6.42, 6.46, 20.55], [-6.65, 8.58, 22.08], [-2.37, 0.03, 22.06], [-3.92, 3.45, 23.61], [-4.69, 0.86, 23.62], [-4.29, 6.46, 24.25], [-6.88, 7.32, 38.28], [-6.02, 5.6, 37.0], [-5.15, 8.18, 37.0], [-6.02, 1.3, 35.62], [-5.16, 8.19, 34.21], [-7.74, 0.44, 34.21], [-6.88, 7.33, 32.84], [-7.74, 0.44, 31.45], [-5.16, 8.19, 31.45], [-6.02, 1.3, 30.05], [-5.16, 8.18, 28.68], [-6.01, 5.6, 28.69], [-6.89, 7.31, 27.27], [-7.74, 0.43, 25.86], [-5.21, 8.24, 25.91], [-3.43, 0.44, 38.28], [-2.57, 7.32, 37.0], [-1.71, 1.3, 37.0], [-2.57, 3.02, 35.62], [-1.71, 1.3, 34.21], [-4.29, 2.16, 34.21], [-3.43, 0.44, 32.84], [-4.29, 2.16, 31.45], [-1.71, 1.3, 31.45], [-2.57, 3.02, 30.05], [-1.72, 1.31, 28.67], [-2.58, 7.33, 28.69], [-3.46, 0.45, 27.24], [-4.3, 2.16, 25.77], [-1.75, 1.32, 25.92], [-5.16, 3.88, 38.28], [-4.29, 2.16, 37.0], [-3.43, 4.74, 37.0], [-4.29, 6.47, 35.62], [-3.43, 4.74, 34.21], [-6.02, 5.6, 34.21], [-5.16, 3.88, 32.84], [-6.02, 5.61, 31.45], [-3.43, 4.74, 31.45], [-4.29, 6.47, 30.06], [-3.43, 4.75, 28.68], [-4.29, 2.16, 28.66], [-5.13, 3.87, 27.24], [-6.03, 5.59, 25.94], [-3.37, 4.68, 25.91], [-1.71, 5.6, 38.28], [-0.85, 3.88, 37.0], [-8.6, 6.46, 37.0], [-0.85, 8.19, 35.62], [-8.6, 6.46, 34.21], [-2.57, 7.33, 34.21], [-1.71, 5.61, 32.84], [-2.57, 7.33, 31.45], [-8.6, 6.47, 31.45], [-0.86, 8.2, 30.06], [-8.6, 6.47, 28.71], [-0.85, 3.89, 28.67], [-1.7, 5.62, 27.27], [-2.56, 7.34, 25.94], [-8.6, 6.46, 25.93], [-8.6, 2.16, 38.28], [-7.74, 0.44, 37.0], [-6.88, 3.02, 37.0], [-7.74, 4.74, 35.62], [-6.88, 3.02, 34.21], [-0.85, 3.88, 34.21], [-8.6, 2.16, 32.84], [-0.85, 3.88, 31.45], [-6.88, 3.02, 31.45], [-7.73, 4.73, 30.06], [-6.87, 3.02, 28.67], [-7.74, 0.44, 28.67], [-8.6, 2.16, 27.26], [-0.85, 3.89, 25.86], [-6.84, 3.0, 25.92]], "largest_force_eV_per_A": 0.045}, "notes_on_the_results": {"warnings": ["The slab of ZnTe carries a field, by which its levels are put 0.14 eV higher at the interface than in its middle. The values are less sure for that.", "ZnTe's bare levels, and so the dipole, are those of its partly filled plane, and may be far from a real surface's. So may the line-up, where the crystals hardly bond."]}, "run_times": ["structure search with the learned potential PET-MAD and D3 (123 atoms): 200 s on 16 vCPUs (Intel Xeon).", "r²SCAN+rVV10 potentials and edges of a bulk crystal in our DFT code (2 atoms): 4 s on 16 vCPUs (AMD EPYC).", "HSE06 band edges of a bulk crystal in our DFT code (2 atoms): 26 s on 16 vCPUs (Intel Xeon).", "r²SCAN+rVV10 relaxation of a slab in our DFT code, 5 runs (48 to 123 atoms): 46 to 214 s each on 16 vCPUs (AMD EPYC).", "r²SCAN+rVV10 single point of a slab in our DFT code, 5 runs (48 to 123 atoms): 71 to 406 s each on 16 vCPUs (AMD EPYC, Intel Xeon)."]}